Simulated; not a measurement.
{"title": "Diffusion of Ga through RhSi, as an interstitial", "series": ["Ga in silicides, between the sites", "Guests in RhSi, between the sites"], "method": "Plane-wave PAW DFT in our DFT code, in a neutral periodic cell of the ideal crystal, of fixed size, at 0 K, with no zero-point energy or spin–orbit coupling. The learned potential PET-OMat-S 1.0 proposed starting structures, and gives none of the values. r²SCAN relaxed them with quicker settings: a 2×2×2 k-mesh, a smearing of 0.2 eV, coarser grids, larger cores for a host's late metals, and plane waves that fade out around 390 eV. r²SCAN's energies are single points at those structures, on a 6×6×5 mesh (interpolated from a coarser one) with that cutoff at 450 eV and a search for lower electronic and magnetic states, and are extrapolated from a smearing of 0.1 eV to none. PBEsol, RPBE and optB86b-vdW gave single points on the coarse mesh, with spin only where r²SCAN has moments and with those structures stretched to each one's own lattice, and take r²SCAN's correction for the mesh.", "search": "The potential found 15 forms and tried 82 paths between them. r²SCAN then made 22 relaxations, screened the saddles that could matter by single points, and made 12 climbing-image elastic bands, from bent starts. No saddle's vibrations were calculated. The search lets the guest push out a host atom that stays near, but adds no other defect to the ideal crystal. This is diffusion through the perfect lattice, while in a real film grain boundaries are often much faster.", "definitions": "The migration barrier is the highest saddle of the lowest path found on which the guest can travel without end, over the defect's lowest form. The highest saddle over the guest's own element is the solution energy plus the barrier. The guest comes from orthorhombic (α) Ga. A relaxation volume is by how much the defect would swell the crystal at a fixed shape (which the bulk modulus also assumes), and directions are on the conventional cell's three axes.", "known_errors": "Interstitials' barriers in compounds haven't been checked against measurements. In tests, a final mesh 1.6 times as dense moved 9 barriers by 0.01 eV on average (0.4% of their size, and 0.03 eV at most), and 21 vacancies' formation energies by 0.03 eV on average (1.4% of their size, and 0.13 eV at most). Cells of twice the size moved 14 barriers by 0.09 eV on average (3.0% of their size, and 0.39 eV at most), and 12 vacancies' formation energies by 0.07 eV on average (2.3% of their size, and 0.29 eV at most). VASP in our DFT code's place moved 7 barriers by 0.01 eV on average (0.3% of their size, and 0.02 eV at most), and 4 vacancies' formation energies by 0.01 eV on average (0.3% of their size, and 0.02 eV at most). The search can miss a lower path or form. Of 53 routes that a test searched again, twice as hard and with other potentials, 4 ended with a saddle or a resting form over 0.1 eV lower, and 2 with one that much higher, by up to 23% of the barrier. ", "host": {"name": "RhSi", "structure": "MnP type", "space_group": "Pnma (62)", "r²SCAN lattice constants, Å": [5.545, 3.092, 6.376], "r²SCAN bulk modulus, GPa": 218, "supercell": "96 sites, at least 11.26 Å from their images", "formation energy, eV per atom": {"r²SCAN": -0.85, "PBEsol": -0.88, "RPBE": -0.79, "optB86b-vdW": -0.78}, "r²SCAN mean Bader charges, e": {"Rh": -0.81, "Si": 0.81}, "r²SCAN chemical potentials, in eV from the pure elements'": {"Rh-rich": {"Rh": 0.0, "Si": -1.69}, "Si-rich": {"Rh": -1.69, "Si": 0.0}}}, "values": {"migration barrier, eV": {"r²SCAN": 0.6, "PBEsol": 0.56, "RPBE": 0.56, "optB86b-vdW": 0.53}, "solution energy, eV": {"r²SCAN": 2.31, "PBEsol": 2.5, "RPBE": 2.31, "optB86b-vdW": 2.36}, "highest saddle over the guest's own element, eV": {"r²SCAN": 2.91, "PBEsol": 3.06, "RPBE": 2.88, "optB86b-vdW": 2.89}, "directions": "That barrier is for travel along [0 1 0] or any equivalent.", "migration barrier within the (1 0 0) plane or any equivalent, eV": {"r²SCAN": 0.96, "PBEsol": 0.96, "RPBE": 0.9, "optB86b-vdW": 0.92}, "migration barrier in all three dimensions, eV": {"r²SCAN": 1.64, "PBEsol": 1.74, "RPBE": 1.53, "optB86b-vdW": 1.65}, "with the guest never resting on a host atom's site": {"lowest such form over the lowest of all, eV": {"r²SCAN": 0.52, "PBEsol": 0.51, "RPBE": 0.54, "optB86b-vdW": 0.48}, "migration barrier from that form, eV": {"r²SCAN": 1.66, "PBEsol": 1.68, "RPBE": 1.46, "optB86b-vdW": 1.5}}, "agreement": "r²SCAN, PBEsol, RPBE and optB86b-vdW put the migration barrier from 0.53 to 0.60 eV, a spread of 12% of r²SCAN's value."}, "rates": {"about": "Each is log₁₀ of a rate in s⁻¹, as ν exp(−E/kT) with that functional's energy. ν is 2.9 THz, the frequency in a sine-shaped well of the limiting hop's r²SCAN height, length and mass. That leaves out the entropy and the number of equivalent hops, which can add two or more decades, and an error of 0.1 eV is 0.75 decades at 400 °C.", "one interstitial's passages over the highest saddle": {"100 °C": {"r²SCAN": 4.4, "PBEsol": 4.9, "RPBE": 4.8, "optB86b-vdW": 5.4}, "400 °C": {"r²SCAN": 8.0, "PBEsol": 8.3, "RPBE": 8.2, "optB86b-vdW": 8.5}, "800 °C": {"r²SCAN": 9.7, "PBEsol": 9.8, "RPBE": 9.8, "optB86b-vdW": 10.0}}}, "the lowest form, in r²SCAN": {"form": "The guest is on a site of Si, 0.21 Å from its centre. An atom of Si (2.3 Å from the guest) lies off the sites, 2.28 Å from an atom of Si.", "guest's nearest atoms' distances, Å": {"Si": [2.35, 2.59, 2.59], "Rh": [2.4, 2.42, 2.66, 2.66, 2.72, 2.72]}, "guest's Bader charge, e": 0.51, "guest's Bader volume, Å³": 11.5, "guest's moment, μB": 0.0, "relaxation volume, Å³": 16.9, "atoms around the guest (x y z from it, Å)": "Si -0.48 0.00 2.30; Rh 0.98 0.00 -2.19; Rh -1.89 0.01 -1.52; Si 2.00 -1.55 -0.55; Si 2.00 1.55 -0.55; Rh 0.97 -1.75 1.76; Rh 0.96 1.76 1.76; Rh -1.81 -1.64 1.19; Rh -1.81 1.65 1.19; Si -0.08 -3.15 0.16; Si -0.08 3.16 0.16; Si -0.79 -1.51 -3.04; Si -0.79 1.52 -3.04"}, "the highest saddle, in r²SCAN": {"on a hop in which": "an atom of Si moves 1.97 Å and the guest moves 1.79 Å", "guest's nearest atoms' distances, Å": {"Si": [2.35, 2.35, 2.37, 2.49], "Rh": [2.38, 2.4, 2.52, 2.53, 2.55, 2.71]}, "guest's Bader charge, e": 0.35, "guest's Bader volume, Å³": 10.3, "guest's moment, μB": 0.0, "relaxation volume, Å³": 19.0, "atoms around the guest (x y z from it, Å)": "Si -0.12 -2.14 0.94; Si 0.10 1.41 1.87; Si -2.36 -0.19 0.08; Rh 1.70 1.47 -0.79; Rh -1.19 1.48 -1.47; Si 0.67 -0.17 -2.39; Rh 1.66 -0.38 1.86; Rh -1.13 -1.82 -1.34; Rh 1.64 -1.80 -0.77; Rh -1.11 -0.47 2.42; Si 3.42 -0.21 0.16"}, "path": {"about": "Energies here are r²SCAN's with the quicker settings, over form A, which is the lowest with the final ones. These hops can be repeated without end, and each round advances the guest by 3.09 Å along [0 1 0] on average.", "forms": {"A": {"energy, eV": 0.0, "form": "The guest is on a site of Si, 0.21 Å from its centre. An atom of Si (2.3 Å from the guest) lies off the sites, 2.28 Å from an atom of Si."}, "B": {"energy, eV": 0.52, "form": "The guest lies off the sites, 1.88 Å from the nearest."}}, "hops": [{"from": "A", "to": "B", "in which": "an atom of Si moves 1.97 Å and the guest moves 1.79 Å", "top, eV": 0.6}, {"from": "B", "to": "A", "in which": "an atom of Si moves 1.97 Å and the guest moves 1.79 Å", "top, eV": 0.6}]}, "run_times": ["r²SCAN relaxation of the perfect supercell, in our DFT code (96 atoms): 36 s on 16 vCPUs (AMD EPYC).", "r²SCAN single points at the full cutoff, on the fine mesh with a search for lower electronic states, and on the coarse mesh, in our DFT code, 8 runs (96 to 97 atoms): 26 to 65 s each on one H100.", "single points in PBEsol, RPBE, optB86b-vdW, in our DFT code, 2 runs (96 to 97 atoms): 8 to 34 s each on one H100.", "relaxations of a reference crystal or molecule in each functional, in our DFT code, 8 runs (1 to 8 atoms): 6 to 183 s each on 8 vCPUs (AMD EPYC).", "a search for forms and paths with the learned potential PET-OMat-S 1.0, which only proposes structures (97 atoms): 985 s on 8 vCPUs (AMD EPYC).", "a stretch of the search for the lowest path, which is many r²SCAN relaxations and elastic bands, in our DFT code (97 atoms): 257 s on one H100."]}